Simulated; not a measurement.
{"property": "nucleation of a metal on a surface: a small cluster, flat against heaped", "metal": "Rh", "atoms": 2, "substrate": "θ-TaN(0001), with a full layer of NH in the places of the next N", "series": ["Rh clusters on θ-TaN(0001), with a full layer of NH in the places of the next N, by the number of atoms", "Clusters of 2 atoms on θ-TaN(0001), with a full layer of NH in the places of the next N, by the metal", "Clusters of 2 Rh atoms, by the substrate"], "slab": "The slab was cut from the bulk crystal, with 7 atomic layers, and Ta outermost on both sides before its top was covered. The lowest 3 are held at the bulk's places. Its cell has 108 atoms. θ-TaN has the structure of WC, and isn't the usual hexagonal phase, ε. Barrier films are mostly cubic or amorphous. The full, ordered layer is an idealised ending.", "method": "Plane-wave PAW DFT, with a dipole correction, a 3×3 k-mesh and 0.15 eV of Gaussian smearing, from which the energies are extrapolated to none. PBEsol (cutoff 510 eV) chose the structures. r²SCAN+rVV10 (510 eV) and RPBE (510 eV) relaxed those again wherever they give a value, with no wider search. All are on r²SCAN+rVV10's lattice. In the DFT code each final energy had a search for lower electronic states with collinear spins, which doesn't try every magnetic order. There is no spin–orbit, zero-point or thermal term, and no vibrations were calculated. The free atom is in each method's lowest state, which needn't be the real atom's.", "search": "The learned potentials PET-MAD-S v1.6.0 and PET-OMat-S v1.0.0 (with D3) and a third one relaxed 406 random, grown and altered starts, some of them as deep as the lone adatom, and any that split or came within 4.3 Å of its periodic image was dropped. PBEsol at 450 eV on a 2×2 k-mesh shifted off Γ began to relax 25 of their low structures, and went on with 15, of which 9 had the full settings. A potential also chose some of the relaxations' steps, but every structure here ends on DFT's own forces (at most 0.06 eV/Å, or 0.08 in the other relaxed methods).", "definitions": "A cluster is heaped if an atom sits on top of others, or stands over 1.2 Å above one and clearly further from the slab, so an upright one counts. Any other is called flat, and can be tilted, puckered or even three-dimensional. Either may be a saddle. One under which a bond of the slab has parted counts apart, as reacted. Reactions, alloying and defects weren't searched for. But for their difference, the energies are of the lower of flat and heaped, and a positive binding is a gain.", "known_errors": "This method missed our own marks against measurements. In r²SCAN+rVV10, dimers' binding on metals had a median error of 47% (0.09 eV; always guessing the measured median gives 34%), too strong in 6 of 14, with the right sign in 10 of 11 changes over 0.1 eV. Lone atoms' binding, nearly all on metals, had a median error of 26% (0.53 eV; always guessing the measured median gives 15%), too strong in 21 of 26, with the right sign in 48 of 62 changes over 0.1 eV. Whether the flat cluster of six is the lower gave the observed wetting in 50 of 59 pairs, and wrongly said 'wets' in 9 and 'does not wet' in 0, while guessing that metals alone are wetted gets 50. No nitride, silica or passivated face was among these. A search of twice the effort from another seed, on 25 random pairs of this sort, ended over 0.1 eV lower for 8 of 129 structures and as much higher for 1 (by at most 1.2 eV, or 11% of that one's binding against free atoms). It found 6 forms that the first hadn't, and missed 3. With a denser mesh (and a metal one layer thicker) or a wider sheet, the binding per atom of 12 clusters of four against free atoms moved by at most 0.09 eV (2%). Heaped less flat moved by at most 0.11 eV (10% of its mean size), but for one case whose new search missed the lowest heap, by 2.0 eV.", "doubts": ["Some of these results are doubtful; see the notes after them."], "note": "Its flat form's atoms differ in height by 0.8 Å, so that form isn't a level layer.", "energies_eV": {"heaped less flat, for the whole cluster (positive if flat is lower)": {"PBEsol": 0.46, "RPBE": -0.26}, "binding per atom, against lone adatoms": {"PBEsol": 0.42, "RPBE": 0.74}, "binding of the last atom, against a lone adatom": {"PBEsol": 0.84, "RPBE": 1.48}, "energy per atom over the bulk metal": {"PBEsol": 3.59, "RPBE": 3.32}, "binding per atom, against free atoms": {"PBEsol": 3.08, "RPBE": 1.66}}, "agreement_on_the_sign": {"heaped less flat, for the whole cluster (positive if flat is lower)": "the methods disagree", "binding per atom, against lone adatoms": "all 2 methods agree"}, "changes_of_form": ["In r²SCAN+rVV10 the flat cluster reacted with the surface."], "reacted_over_the_lowest_intact_in_PBEsol_eV": -1.6, "structures_in_PBEsol": {"surface_cell_ang": [[10.15, 0.0], [-5.07, 8.79]], "flat": {"shape": "a line", "raised_atoms": 0, "distances_between_neighbours_ang": [2.37], "each_atom's_nearest_in_the_slab_ang": ["N 1.92, N 2.10, N 2.18", "N 1.97, H 2.23"], "heights_over_the_clean_slab's_highest_atom_but_H_ang": [0.91, 1.76], "largest_move_of_a_slab_atom_but_H_ang": 0.71, "bader_charge_e": 0.26, "atoms'_Hirshfeld_moments_muB": [0.0, 0.0], "moment_of_the_cell_muB": 0.0, "work_function_eV": 3.27, "binding_within_the_cluster_lifted_off_and_frozen_eV": 3.59, "binding_of_that_frozen_cluster_to_the_slab_eV": 2.57, "distance_to_its_periodic_image_ang": 8.0, "atoms_from_its_middle_ang": ["Rh 1.09 0.20 -0.43", "Rh -1.09 -0.20 0.43"], "nearest_slab_atoms_ang": ["N 0.75 -1.61 -0.96", "N -1.98 0.41 -1.22", "N 0.59 2.06 -1.28", "N 3.11 0.42 -1.22", "H -2.54 1.10 -0.65", "H 0.43 2.47 -0.35", "H 1.17 -2.28 -0.30", "H -1.87 -2.47 -0.31", "H 3.59 0.43 -0.31", "Ta -0.32 0.51 -2.57", "Ta 2.31 -1.06 -2.51", "Ta 2.28 1.88 -2.53", "N -1.97 -2.56 -1.33"]}, "heaped": {"shape": "a line", "raised_atoms": 1, "distances_between_neighbours_ang": [2.26], "each_atom's_nearest_in_the_slab_ang": ["N 2.04, N 2.04, N 2.24, H 2.29, H 2.31", "H 2.31"], "heights_over_the_clean_slab's_highest_atom_but_H_ang": [1.17, 2.85], "largest_move_of_a_slab_atom_but_H_ang": 0.14, "bader_charge_e": 0.11, "atoms'_Hirshfeld_moments_muB": [0.8, 1.3], "moment_of_the_cell_muB": 2.8, "work_function_eV": 3.77, "binding_within_the_cluster_lifted_off_and_frozen_eV": 3.82, "binding_of_that_frozen_cluster_to_the_slab_eV": 1.88, "distance_to_its_periodic_image_ang": 8.8, "atoms_from_its_middle_ang": ["Rh 0.76 -0.02 -0.84", "Rh -0.76 0.02 0.84"], "nearest_slab_atoms_ang": ["N 0.16 -1.62 -1.96", "N 0.16 1.58 -1.96", "N 2.71 -0.02 -1.93", "H -0.08 2.10 -1.09", "H -0.07 -2.16 -1.10", "H -2.21 -0.01 -0.96", "H 3.20 -0.02 -1.02", "Ta -0.69 -0.02 -3.21", "Ta 1.85 1.45 -3.21", "Ta 1.85 -1.49 -3.21", "N -2.39 -0.02 -2.00"]}, "reacted": {"shape": "a line", "distances_between_neighbours_ang": [2.46], "each_atom's_nearest_in_the_slab_ang": ["N 1.96, N 2.04, N 2.10", "N 1.96, N 2.04, N 2.09"], "heights_over_the_clean_slab's_highest_atom_but_H_ang": [0.75, 0.76], "slab_bonds_parted": {"N–Ta": 1}, "largest_move_of_a_slab_atom_but_H_ang": 1.06, "bader_charge_e": 0.15, "atoms'_Hirshfeld_moments_muB": [0.0, 0.0], "moment_of_the_cell_muB": 0.0, "work_function_eV": 2.89, "distance_to_its_periodic_image_ang": 8.1, "atoms_from_its_middle_ang": ["Rh 1.07 0.61 0.00", "Rh -1.07 -0.61 0.00"], "nearest_slab_atoms_ang": ["N 0.75 -1.32 -0.01", "N -2.31 0.87 -0.65", "N 0.41 2.44 -0.65", "N -2.28 -2.19 -0.65", "N 3.04 0.88 -0.66", "H -2.64 -2.50 0.26", "H 3.49 1.02 0.26", "H -2.69 1.34 0.18", "H 0.20 2.99 0.19", "Ta 2.12 -0.74 -1.88", "Ta -0.40 -2.20 -1.88", "Ta -0.54 0.95 -1.96", "H 1.16 -2.01 0.63", "Ta -3.01 -0.65 -1.95", "Ta 2.08 2.29 -1.95"]}}, "lone_adatom": {"binding_against_the_free_atom_eV": {"PBEsol": 2.66, "r²SCAN+rVV10": 1.82, "RPBE": 0.92}, "in_PBEsol": {"each_atom's_nearest_in_the_slab_ang": ["N 1.98, N 1.98, N 1.98"], "heights_over_the_clean_slab's_highest_atom_but_H_ang": [0.88], "largest_move_of_a_slab_atom_but_H_ang": 0.17, "bader_charge_e": 0.25, "atoms'_Hirshfeld_moments_muB": [0.0], "moment_of_the_cell_muB": 0.0, "work_function_eV": 2.9}}, "free_atom's_unpaired_electrons": {"PBEsol": 3.0, "r²SCAN+rVV10": 3.0, "RPBE": 3.0}, "bulk_metal_cohesive_energy_eV": {"PBEsol": 6.67, "r²SCAN+rVV10": 5.79, "RPBE": 4.99}, "clean_slab_in_PBEsol": {"work_function_eV": 2.85}, "notes_on_the_results": {"doubts": ["With 2 atoms a structure that is over 1 eV lower counts as reacted only because it stretches a bond by under 0.3 Å past our limit. So energies that use that size rest on that limit, and can jump between sizes or metals.", "The lone adatom is only metastable. A separate search found one that stretches or opens a bond of the surface, and is more strongly bound by 1.13 eV in r²SCAN+rVV10 (38% of its binding) and 1.36 eV in RPBE (60% of its binding).", "With 2 Rh a reacted structure lies lower in PBEsol, so the intact ones that the energies use are only metastable.", "The program questioned the state or energy of the lone adatom in r²SCAN+rVV10 (lower_energy_magnetic_state), the heaped cluster in r²SCAN+rVV10 (lower_energy_magnetic_state) and the clean slab in r²SCAN+rVV10 (lower_energy_magnetic_state).", "The clean slab is magnetic in r²SCAN+rVV10, which may be an artefact, and the energies there include whatever of that magnetism the metal quenches."]}, "run_times": ["relaxations with a learned potential, and not DFT, 6 runs (109 to 110 atoms): 1 to 12 s each on one shared H100.", "search for a cluster's structures on the learned potential PET-MAD-S v1.6.0, 2 runs (109 to 110 atoms): 416 to 749 s each on 8 vCPUs (AMD EPYC, Intel Xeon).", "search for a cluster's structures on the learned potential PET-OMat-S v1.0.0, 2 runs (109 to 110 atoms): 174 to 461 s each on 8 vCPUs (AMD EPYC, Intel Xeon).", "PBEsol points of a first look at a cluster, in the DFT code, 7 runs (109 to 110 atoms): 170 to 316 s each on 16 vCPUs (AMD EPYC, Intel Xeon).", "PBEsol points of a first look at a cluster (first steps chosen on PET-MAD-S v1.6.0, corrected to them), in the DFT code, 8 runs (109 to 110 atoms): 112 to 259 s each on 16 vCPUs (AMD EPYC, Intel Xeon).", "PBEsol points of a first look at a cluster (first steps chosen on PET-OMat-S v1.0.0, corrected to them), in the DFT code, 11 runs (109 to 110 atoms): 112 to 278 s each on 16 vCPUs (AMD EPYC, Intel Xeon).", "PBEsol points that relax a cluster (first steps chosen on PET-OMat-S v1.0.0, corrected to them), in the DFT code, 2 runs (110 atoms): 86 to 160 s each on 8 vCPUs (AMD EPYC).", "PBEsol points that relax a cluster (first steps chosen on PET-MAD-S v1.6.0, corrected to them), in the DFT code (110 atoms): 1,122 s on 8 vCPUs (Intel Xeon).", "PBEsol points that relax a cluster (first steps chosen on PET-MAD-S v1.6.0, corrected to them), in the DFT code (110 atoms): 347 s on 16 vCPUs (Intel Xeon).", "PBEsol points that relax a cluster, with the search for lower states (first steps chosen on PET-OMat-S v1.0.0, corrected to them), in the DFT code, 3 runs (109 to 110 atoms): 412 to 463 s each on 32 vCPUs (AMD EPYC, Intel Xeon).", "PBEsol points that relax a cluster, with the search for lower states, in the DFT code, 5 runs (109 to 110 atoms): 321 to 2,737 s each on 32 vCPUs (AMD EPYC, Intel Xeon).", "PBEsol points that relax a cluster, with the search for lower states (first steps chosen on PET-MAD-S v1.6.0, corrected to them), in the DFT code, 2 runs (110 atoms): 445 to 581 s each on 32 vCPUs (AMD EPYC).", "search for a cluster's structures at the lone adatom's depth, on the learned potential PET-MAD-S v1.6.0, 3 runs (110 atoms): 78 to 103 s each on 16 vCPUs (AMD EPYC, Intel Xeon).", "search for a cluster's structures at the lone adatom's depth, on the learned potential PET-OMat-S v1.0.0, 3 runs (110 atoms): 83 to 103 s each on 16 vCPUs (AMD EPYC).", "PBEsol points of a first look at a cluster (first steps chosen on PET-MAD-S v1.6.0, corrected to them), in the DFT code, 2 runs (110 atoms): 26 to 32 s each on one H100.", "PBEsol points of a first look at a cluster (first steps chosen on PET-OMat-S v1.0.0, corrected to them), in the DFT code, 3 runs (110 atoms): 21 to 24 s each on one H100.", "PBEsol points that relax a cluster (first steps chosen on PET-OMat-S v1.0.0, corrected to them), in the DFT code, 2 runs (110 atoms): 40 to 55 s each on one H100.", "PBEsol points that relax a cluster, with the search for lower states (first steps chosen on PET-OMat-S v1.0.0, corrected to them), in the DFT code, 3 runs (110 atoms): 53 to 92 s each on one H100.", "r²SCAN+rVV10 points that relax a cluster, with the search for lower states (first steps chosen on PET-OMat-S v1.0.0, corrected to them), in the DFT code (110 atoms): 206 s on one H100.", "RPBE points that relax a cluster, with the search for lower states (first steps chosen on PET-OMat-S v1.0.0, corrected to them), in the DFT code (110 atoms): 97 s on one H100.", "PBEsol single points of a cluster lifted off its slab, with the search for lower states, in the DFT code (2 atoms): 12 s on one H100.", "r²SCAN+rVV10 points that relax a cluster, with the search for lower states (first steps chosen on PET-MAD-S v1.6.0, corrected to them), in the DFT code (110 atoms): 2,908 s on 32 vCPUs (AMD EPYC).", "RPBE points that relax a cluster, with the search for lower states (first steps chosen on PET-MAD-S v1.6.0, corrected to them), in the DFT code (110 atoms): 994 s on 32 vCPUs (AMD EPYC).", "PBEsol single points of a cluster lifted off its slab, with the search for lower states, in the DFT code (2 atoms): 27 s on 8 vCPUs (AMD EPYC).", "r²SCAN+rVV10 relaxation of a clean slab (108 atoms): 5,467 s on 16 vCPUs (AMD EPYC).", "PBEsol relaxation of a clean slab, 2 runs (108 atoms): 94 to 536 s each on 16 vCPUs (AMD EPYC).", "test of whether clusters break a slab's bonds, on the learned potential PET-MAD-S v1.6.0 (112 atoms): 397 s on 4 vCPUs (AMD EPYC).", "test of whether clusters break a slab's bonds, on the learned potential PET-OMat-S v1.0.0 (112 atoms): 248 s on 4 vCPUs (AMD EPYC).", "drawing of a cluster's random starts, 14 runs (109 to 114 atoms): 2 to 5 s each on 4 vCPUs (AMD EPYC).", "PBEsol points that relax a cluster (first steps chosen on PET-OMat-S v1.0.0, corrected to them), in the DFT code (109 atoms): 402 s on 16 vCPUs (Intel Xeon).", "r²SCAN+rVV10 points that relax a cluster, with the search for lower states, in the DFT code (109 atoms): 1,907 s on 32 vCPUs (AMD EPYC).", "RPBE relaxation of a clean slab, 2 runs (108 atoms): 120 to 1,288 s each on 16 vCPUs (AMD EPYC).", "RPBE points that relax a cluster, with the search for lower states, in the DFT code (109 atoms): 1,133 s on 32 vCPUs (AMD EPYC).", "PBEsol single point of a clean slab, with the search for lower states, in the DFT code (108 atoms): 505 s on 16 vCPUs (AMD EPYC).", "PBEsol states of a free atom in the DFT code (1 atoms): 18 s on 8 vCPUs (AMD EPYC).", "PBEsol relaxation of a bulk metal in the DFT code (1 atoms): 8 s on 8 vCPUs (AMD EPYC).", "r²SCAN+rVV10 single point of a clean slab, with the search for lower states, in the DFT code (108 atoms): 3,111 s on 16 vCPUs (AMD EPYC).", "r²SCAN+rVV10 states of a free atom in the DFT code (1 atoms): 51 s on 8 vCPUs (AMD EPYC).", "r²SCAN+rVV10 relaxation of a bulk metal in the DFT code (1 atoms): 11 s on 8 vCPUs (AMD EPYC).", "RPBE single point of a clean slab, with the search for lower states, in the DFT code (108 atoms): 939 s on 16 vCPUs (AMD EPYC).", "RPBE states of a free atom in the DFT code (1 atoms): 24 s on 8 vCPUs (AMD EPYC).", "RPBE relaxation of a bulk metal in the DFT code (1 atoms): 8 s on 8 vCPUs (AMD EPYC)."]}